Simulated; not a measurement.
{"formula": "Ra(H2PO2)2", "space_group": "Ccce", "property": "Bader charges", "method": {"name": "r²SCAN+rVV10, with Bader's analysis of the density", "program": "our DFT code", "known_error": "In our tests on over 100 crystals, our DFT code's and VASP's mean charges of an element differed by 0.01 e in the median, and by about 0.3 e at most, in perchlorates, where our DFT code's match a calculation with all the electrons."}, "notes": ["A Bader charge is not an oxidation state: in a salt it's usually smaller, and in an alloy it also counts how the atoms share the space.", "Our own script averages the atoms' charges, and gives any maximum of the density on a bond between two like atoms of a non-metal or metalloid to those atoms.", "The values leave out spin–orbit coupling.", "The remaining notes are on the crystal's structure and ground state.", "Nearly all the compounds of Ra from which the hull is built are copies of like elements' compounds, so a missing competing phase is likelier than usual.", "The gap in r²SCAN+rVV10 is typically 20 to 30% too narrow, by our tests."], "structure": {"origin_choice": 2, "cell": {"a": 6.426, "b": 14.903, "c": 6.264}, "sites": [["Ra", "4a", 0, 0.25, 0.25], ["H", "16i", 0.1171, 0.0388, 0.6213], ["P", "8f", 0, 0.5978, 0.25], ["O", "16i", 0.147, 0.1503, 0.8919]], "relaxed_in": "r²SCAN+rVV10", "starting_structure": "a guess, made by putting other elements into another crystal's structure, with its cell estimated from like compounds, by learned potentials and a fit to DFT's volumes"}, "values": {"mean_charges_e": {"Ra": 1.74, "H": -0.59, "P": 3.43, "O": -1.56}, "mean_basin_volumes_Å3": {"Ra": 28.1, "H": 9.8, "P": 4.8, "O": 18.0}}, "ground_state": {"method": "r²SCAN+rVV10", "program": "our DFT code", "energy_above_hull_meV_per_atom": 59, "magnetic_order": "none"}, "run_times": {"this_property": ["Our DFT code, r²SCAN+rVV10 single point with Bader charges (22 atoms, 144 k-points): 21 s on 16 vCPUs (Intel Xeon)."]}}